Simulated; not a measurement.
{"material": "Pm-3m LaAlO₃(110) on P2₁/m HfSe₃(001)", "family": "junctions of semiconductors and insulators", "design": {"substrate": "HfSe3", "film": "LaAlO3 Pm-3m", "fit": 1}, "method": "One abrupt interface between two stoichiometric slabs in vacuum, at 0 K, with the film strained to the substrate. Indices are on the axes of each space group's standard setting. Each crystal was relaxed beforehand in r²SCAN+rVV10 in VASP. The learned potential PET-MAD ranked its faces and endings, and with D3 chose the arrangement, and but for magnetic metals and some other magnets set the film's thinning and inner displacements and each slab's far face, which DFT holds as they are. r²SCAN+rVV10 in our DFT code (PAW, 480 eV, dipole correction) relaxed up to 6 Å on each side of the interface, and the same atoms of each slab alone, for up to three pairs of endings. The values are those of the pair with the highest work of separation less the cost of its two cuts, which is the potential's less what the bare slabs gain in DFT. Band edges are those of the unstrained bulk crystals in HSE06, plus any spin–orbit shift from r²SCAN in VASP, lined up by the atoms' potentials in each slab's middle, and followed to the interface along any field there.", "check_against_measurements": {"summary": "The valence offsets were compared with published measurements on 103 pairs, whatever face was measured, and the conduction offsets on 40, many of them derived from measured gaps. They were 0.91 and 0.93 eV off (root mean square). Half of the valence offsets were within 0.38 eV, but 19 missed by over 1 eV, and the worst by 3.9 eV. Sorted afterwards, those with a face that is said to be made neutral by a partly filled plane, or with a warning of a field, did no better than predicting no change, and those with a gap of over 6 eV were about 1.2 eV off. The work and the dipole are unchecked. About a fifth of the library was added after this comparison: most of its magnets, ordered alloys and semimetals, every crystal of over 24 atoms, and those with Pr, Nd or a noble gas.", "properties": {"valence offset": {"bar": "missed, with a mean error in a change of 0.92 eV, against a bar of 0.35 and 1.76 for predicting no change", "least_change_taken_as_resolved": "0.95 eV"}, "conduction offset": {"bar": "missed, with a mean error in a change of 0.70 eV, against a bar of 0.35 and 1.42 for predicting no change", "least_change_taken_as_resolved": "0.95 eV"}}}, "warnings": ["Nothing tests how far the two crystals would react in time, or whether this interface could be grown. Other faces, endings or oxygen contents can give very different values."], "caution": "Some of these results are doubtful; see the notes after them.", "substrate": {"formula": "HfSe3", "space_group": "P2_1/m", "lattice_lengths_A": [5.377, 3.723, 9.495], "face": "(001)", "cells_in_the_ending": 1, "outer_planes_before_relaxing": "Se₂, Hf at 1.6 Å, Se at 2.6 Å", "on_the_relaxed_bare_face": "each element's outermost atom lies at a depth of 0.0 Å for Se and 1.6 Å for Hf", "hse06_gap_eV": 0.83, "r2scan_rvv10_gap_without_spin_orbit_coupling_eV": 0.45, "spin_orbit_coupling_included": true, "bare_ionisation_energy_eV": 5.65, "bare_electron_affinity_eV": 4.82}, "film": {"formula": "LaAlO3", "space_group": "Pm-3m", "lattice_lengths_A": [3.775, 3.775, 3.775], "face": "(110)", "cells_in_the_ending": 1, "outer_planes_before_relaxing": "O, LaAlO at 1.3 Å, O₂ at 2.7 Å (the cut goes through a plane of O₂, and leaves it partly filled, with O)", "on_the_relaxed_bare_face": "each element's outermost atom lies at a depth of 0.0 Å for O, 0.9 Å for La and 1.1 Å for Al", "note": "The lattice lengths are the unstrained crystal's, and the bare levels the strained film's.", "hse06_gap_eV": 4.87, "r2scan_rvv10_gap_without_spin_orbit_coupling_eV": 4.0, "spin_orbit_coupling_included": true, "bare_ionisation_energy_eV": 7.47, "bare_electron_affinity_eV": 2.6}, "fit": "1 cell of LaAlO₃(110) on 1 of HfSe₃(001), with [001] along [010], in 20.0 Å² and 59 atoms; the film is strained by +0.7% and −1.4% in the plane and +0.5% along its normal", "values": {"valence_offset_eV": -1.43, "conduction_offset_eV": 2.61, "work_of_separation_J_per_m2": 0.45, "shortest_distance_across_A": 3.3, "interface_dipole_eV": 0.39, "alignment": "straddling (type I), with the lower conduction edge in HfSe₃ and the higher valence edge in HfSe₃"}, "standard_errors": {}, "definitions": {"valence_offset_eV": "The film's valence edge less the substrate's.", "conduction_offset_eV": "The film's conduction edge less the substrate's.", "work_of_separation_J_per_m2": "The energy to part the interface into two relaxed slabs, with the film still strained.", "shortest_distance_across_A": "The shortest distance between an atom of the substrate and one of the film.", "interface_dipole_eV": "How far joining raises the film's levels against the substrate's, from where a common vacuum level puts them."}, "search": ["the learned potential PET-MAD, with D3's dispersion, relaxed 32 placings, and has a work of separation of 0.61 J/m² for this one", "HfSe₃ ends, before relaxing and in one cell of its face, in Se₂, Hf at 1.6 Å, Se at 2.6 Å", "LaAlO₃ ends, before relaxing and in one cell of its face, in O, LaAlO at 1.3 Å, O₂ at 2.7 Å (the cut goes through a plane of O₂, and leaves it partly filled, with O)"], "other_endings": [], "bonding": "shortest distance across 3.30 Å (O–Se, the film's atom first); contacts within 1.17 times their covalent radii and 0.7 Å of both atoms' shortest: La–Se 5.0 per nm² at 3.44 Å", "structure": {"cell_A": [[3.723, 0.0, 0.0], [0.0, 5.377, 0.0], [0.0, 0.0, 60.48]], "symbols": "Se Se Hf Se Se Hf Se Se Se Se Hf Se Se Hf Se Se Se Se Hf Se Se Hf Se Se O La Al O O O La Al O O O La Al O O O La Al O O O La Al O O O La Al O O O La Al O O", "substrate_atoms": 24, "positions_from_the_learned_potential_A": [[0.93, 5.16, 7.48], [0.92, 2.14, 7.5], [2.79, 0.96, 9.1], [2.79, 3.65, 10.09], [0.93, 0.96, 11.07], [0.93, 3.65, 12.06], [2.79, 2.45, 13.66], [2.79, 4.82, 13.69], [0.93, 1.01, 16.9], [0.93, 3.38, 16.93], [2.79, 2.18, 18.53], [2.79, 4.88, 19.51], [0.93, 2.18, 20.5], [0.93, 4.88, 21.48], [2.79, 3.68, 23.07], [2.79, 0.67, 23.11], [0.93, 2.24, 26.32], [0.93, 4.61, 26.35], [2.79, 3.42, 27.95], [2.8, 0.74, 28.93], [0.93, 3.41, 29.92], [0.93, 0.73, 30.89], [2.79, 4.88, 32.39], [2.8, 1.85, 32.61], [0.93, 3.85, 53.0], [2.8, 2.89, 52.02], [0.94, 5.36, 51.93], [2.8, 0.31, 52.13], [0.94, 1.53, 50.76], [0.94, 4.29, 50.48], [2.79, 0.19, 49.28], [0.94, 2.84, 49.3], [2.8, 2.82, 49.3], [0.94, 4.14, 47.9], [0.94, 1.46, 48.0], [2.8, 2.84, 46.62], [0.93, 0.16, 46.62], [2.8, 0.16, 46.62], [0.93, 1.5, 45.28], [0.93, 4.19, 45.28], [2.8, 0.16, 43.94], [0.93, 2.84, 43.94], [2.8, 2.84, 43.94], [0.93, 4.19, 42.6], [0.93, 1.5, 42.6], [2.8, 2.84, 41.26], [0.93, 0.16, 41.26], [2.8, 0.16, 41.26], [0.94, 1.45, 39.88], [0.94, 4.12, 40.0], [2.79, 0.19, 38.59], [0.94, 2.85, 38.58], [2.8, 2.82, 38.59], [0.94, 4.3, 37.43], [0.94, 1.56, 37.1], [2.8, 2.89, 35.8], [0.94, 0.0, 35.98], [2.8, 0.27, 35.83], [0.93, 3.9, 34.89]], "relaxed_positions_A": [[0.93, 5.16, 7.48], [0.92, 2.14, 7.5], [2.79, 0.96, 9.1], [2.79, 3.65, 10.09], [0.93, 0.96, 11.07], [0.93, 3.65, 12.06], [2.79, 2.45, 13.66], [2.79, 4.82, 13.69], [0.93, 1.01, 16.9], [0.93, 3.38, 16.93], [2.79, 2.18, 18.53], [2.79, 4.88, 19.51], [0.93, 2.18, 20.5], [0.93, 4.88, 21.48], [2.79, 3.68, 23.07], [2.79, 0.67, 23.11], [0.93, 2.24, 26.32], [0.93, 4.61, 26.35], [2.79, 3.42, 27.95], [2.79, 0.74, 28.92], [0.93, 3.41, 29.91], [0.93, 0.73, 30.89], [2.79, 4.88, 32.39], [2.79, 1.86, 32.61], [0.93, 3.85, 53.08], [2.8, 2.89, 52.1], [0.94, 5.36, 52.01], [2.8, 0.31, 52.21], [0.94, 1.53, 50.84], [0.94, 4.29, 50.56], [2.79, 0.19, 49.35], [0.94, 2.85, 49.38], [2.8, 2.82, 49.38], [0.94, 4.14, 47.98], [0.94, 1.46, 48.07], [2.8, 2.85, 46.7], [0.93, 0.16, 46.7], [2.8, 0.16, 46.7], [0.93, 1.5, 45.36], [0.93, 4.19, 45.36], [2.8, 0.16, 44.02], [0.93, 2.85, 44.02], [2.8, 2.85, 44.02], [0.93, 4.19, 42.67], [0.93, 1.5, 42.67], [2.8, 2.85, 41.33], [0.93, 0.16, 41.33], [2.8, 0.16, 41.33], [0.93, 1.46, 39.94], [0.93, 4.13, 40.05], [2.8, 0.19, 38.66], [0.93, 2.85, 38.64], [2.8, 2.82, 38.64], [0.93, 4.29, 37.47], [0.93, 1.55, 37.16], [2.8, 2.88, 35.9], [0.93, -0.01, 36.02], [2.8, 0.3, 35.86], [0.93, 3.89, 34.94]], "largest_force_eV_per_A": 0.027}, "notes_on_the_results": {"warnings": ["LaAlO₃'s bare levels, and so the dipole, are those of its partly filled plane, and may be far from a real surface's. So may the line-up, where the crystals hardly bond."]}, "run_times": ["structure search with the learned potential PET-MAD and D3 (59 atoms): 207 s on 16 vCPUs (AMD EPYC).", "r²SCAN+rVV10 potentials and edges of a bulk crystal in our DFT code, 2 runs (5 to 8 atoms): 4 to 6 s each on 16 vCPUs (AMD EPYC).", "HSE06 band edges of a bulk crystal in our DFT code, 2 runs (5 to 8 atoms): 5 to 15 s each on 16 vCPUs (AMD EPYC).", "r²SCAN+rVV10 relaxation of a slab in our DFT code, 3 runs (24 to 59 atoms): 37 to 344 s each on 16 vCPUs (AMD EPYC, Intel Xeon).", "r²SCAN+rVV10 single point of a slab in our DFT code, 3 runs (24 to 59 atoms): 26 to 68 s each on 16 vCPUs (AMD EPYC, Intel Xeon)."]}